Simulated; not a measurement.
{"material": "I-42d SiO₂(110) on I-4 ZnIn₂Se₄(100)", "family": "junctions of semiconductors and insulators", "design": {"substrate": "ZnIn2Se4", "film": "SiO2 I-42d", "fit": 1}, "method": "One abrupt interface between two stoichiometric slabs in vacuum, at 0 K, with the film strained to the substrate. Indices are on the axes of each space group's standard setting. Each crystal was relaxed beforehand in r²SCAN+rVV10 in VASP. The learned potential PET-MAD ranked its faces and endings, and with D3 chose the arrangement, and but for magnetic metals and some other magnets set the film's thinning and inner displacements and each slab's far face, which DFT holds as they are. r²SCAN+rVV10 in our DFT code (PAW, 480 eV, dipole correction) relaxed up to 6 Å on each side of the interface, and the same atoms of each slab alone, for up to three pairs of endings. The values are those of the pair with the highest work of separation less the cost of its two cuts, which is the potential's less what the bare slabs gain in DFT. Band edges are those of the unstrained bulk crystals in HSE06, plus any spin–orbit shift from r²SCAN in VASP, lined up by the atoms' potentials in each slab's middle, and followed to the interface along any field there.", "check_against_measurements": {"summary": "The valence offsets were compared with published measurements on 103 pairs, whatever face was measured, and the conduction offsets on 40, many of them derived from measured gaps. They were 0.91 and 0.93 eV off (root mean square). Half of the valence offsets were within 0.38 eV, but 19 missed by over 1 eV, and the worst by 3.9 eV. Sorted afterwards, those with a face that is said to be made neutral by a partly filled plane, or with a warning of a field, did no better than predicting no change, and those with a gap of over 6 eV were about 1.2 eV off. The work and the dipole are unchecked. About a fifth of the library was added after this comparison: most of its magnets, ordered alloys and semimetals, every crystal of over 24 atoms, and those with Pr, Nd or a noble gas.", "properties": {"valence offset": {"bar": "missed, with a mean error in a change of 0.92 eV, against a bar of 0.35 and 1.76 for predicting no change", "least_change_taken_as_resolved": "0.95 eV"}, "conduction offset": {"bar": "missed, with a mean error in a change of 0.70 eV, against a bar of 0.35 and 1.42 for predicting no change", "least_change_taken_as_resolved": "0.95 eV"}}}, "known_limit": "Our DFT code often warns that a k-mesh, which is shifted off Γ, lacks the crystal's symmetry. For 107 bulk crystals with that warning, the HSE06 gaps were within 0.1 eV of VASP's. Its effect on the slabs is untested.", "warnings": ["Nothing tests how far the two crystals would react in time, or whether this interface could be grown. Other faces, endings or oxygen contents can give very different values."], "caution": "Some of these results are doubtful; see the notes after them.", "substrate": {"formula": "ZnIn2Se4", "space_group": "I-4", "lattice_lengths_A": [5.704, 5.704, 11.548], "face": "(100)", "cells_in_the_ending": 1, "outer_planes_before_relaxing": "Se₂, ZnIn₂ at 1.6 Å, Se₃ at 3.0 Å (the cut goes through a plane of Se₃, and leaves it partly filled, with Se₂)", "on_the_relaxed_bare_face": "each element's outermost atom lies at a depth of 0.0 Å for Se, 1.3 Å for In and 2.0 Å for Zn", "hse06_gap_eV": 1.82, "r2scan_rvv10_gap_without_spin_orbit_coupling_eV": 1.47, "spin_orbit_coupling_included": true, "bare_ionisation_energy_eV": 6.76, "bare_electron_affinity_eV": 4.95}, "film": {"formula": "SiO2", "space_group": "I-42d", "lattice_lengths_A": [4.886, 4.886, 7.298], "face": "(110)", "cells_in_the_ending": 1, "outer_planes_before_relaxing": "O, Si at 0.5 Å, O at 1.0 Å, O at 1.7 Å", "on_the_relaxed_bare_face": "each element's outermost atom lies at a depth of 0.0 Å for O and 1.1 Å for Si", "note": "The lattice lengths are the unstrained crystal's, and the bare levels the strained film's.", "hse06_gap_eV": 7.83, "r2scan_rvv10_gap_without_spin_orbit_coupling_eV": 6.53, "spin_orbit_coupling_included": false, "bare_ionisation_energy_eV": 9.79, "bare_electron_affinity_eV": 1.96}, "fit": "5 cells of SiO₂(110) on 2 of ZnIn₂Se₄(100), with [3-3-1] along [010], in 131.7 Å² and 277 atoms; the film is strained by +4.6% and −0.1% in the plane and −0.8% along its normal", "values": {"valence_offset_eV": -4.25, "conduction_offset_eV": 1.76, "work_of_separation_J_per_m2": 0.31, "shortest_distance_across_A": 1.87, "interface_dipole_eV": -1.23, "alignment": "straddling (type I), with the lower conduction edge in ZnIn₂Se₄ and the higher valence edge in ZnIn₂Se₄"}, "standard_errors": {}, "definitions": {"valence_offset_eV": "The film's valence edge less the substrate's.", "conduction_offset_eV": "The film's conduction edge less the substrate's.", "work_of_separation_J_per_m2": "The energy to part the interface into two relaxed slabs, with the film still strained.", "shortest_distance_across_A": "The shortest distance between an atom of the substrate and one of the film.", "interface_dipole_eV": "How far joining raises the film's levels against the substrate's, from where a common vacuum level puts them."}, "search": ["the learned potential PET-MAD, with D3's dispersion, relaxed 32 placings, and has a work of separation of 0.35 J/m² for this one", "ZnIn₂Se₄ ends, before relaxing and in one cell of its face, in Se₂, ZnIn₂ at 1.6 Å, Se₃ at 3.0 Å (the cut goes through a plane of Se₃, and leaves it partly filled, with Se₂)", "SiO₂ ends, before relaxing and in one cell of its face, in O, Si at 0.5 Å, O at 1.0 Å, O at 1.7 Å"], "other_endings": [], "bonding": "shortest distance across 1.87 Å (O–Zn, the film's atom first); contacts within 1.17 times their covalent radii and 0.7 Å of both atoms' shortest: O–Zn 1.5 per nm² at 1.87–2.03 Å, O–In 1.5 per nm² at 2.05–2.35 Å, Si–Se 1.5 per nm² at 2.24–2.39 Å", "structure": {"cell_A": [[11.409, 0.0, 0.0], [0.0, 11.548, 0.0], [0.0, 0.0, 56.0]], "symbols": "Se Se Zn In In Se Se Se Se Zn In In Se Se Se Se Zn In In Se Se Se Se Zn In In Se Se Se Se Zn In In Se Se Se Se Zn In In Se Se Se Se Zn In In Se Se Se Se Zn In In Se Se Se Se Zn In In Se Se Se Se Zn In In Se Se Se Se Zn In In Se Se Se Se Zn In In Se Se Se Se Zn In In Se Se Se Se Zn In In Se Se Se Se Zn In In Se Se Se Se Zn In In Se Se O Si O O Si O O Si O O Si O O Si O O Si O O Si O O Si O O Si O O Si O O Si O O Si O O Si O O Si O O Si O O Si O O Si O O Si O O Si O O Si O O Si O O Si O O Si O O Si O O Si O O Si O O Si O O Si O O Si O O Si O O Si O O Si O O Si O O Si O O Si O O Si O O Si O O Si O O Si O O Si O O Si O O Si O O Si O O Si O O Si O O Si O O Si O O Si O O Si O O Si O O Si O O Si O O Si O O Si O O Si O", "substrate_atoms": 112, "positions_from_the_learned_potential_A": [[4.33, 10.2, 7.0], [1.54, 7.04, 7.05], [2.51, 6.18, 8.95], [3.22, 11.06, 9.04], [5.73, 8.53, 8.36], [1.35, 4.26, 9.92], [4.47, 1.53, 10.04], [4.18, 7.36, 10.19], [1.33, 9.95, 10.29], [5.71, 0.02, 11.58], [5.69, 5.77, 11.56], [2.84, 2.9, 11.56], [4.2, 10.03, 12.79], [1.62, 7.29, 12.91], [1.23, 1.52, 13.07], [4.35, 4.26, 13.19], [2.85, 5.77, 14.42], [2.85, 0.0, 14.42], [5.7, 8.66, 14.42], [1.35, 4.26, 15.64], [4.48, 1.52, 15.77], [4.08, 7.29, 15.92], [1.5, 10.03, 16.04], [5.7, 0.0, 17.27], [5.7, 5.77, 17.27], [2.85, 2.89, 17.27], [4.2, 10.03, 18.5], [1.62, 7.29, 18.62], [1.23, 1.52, 18.77], [4.35, 4.26, 18.89], [2.85, 5.77, 20.12], [2.85, 0.0, 20.12], [5.7, 8.66, 20.12], [1.35, 4.26, 21.35], [4.48, 1.52, 21.47], [4.08, 7.29, 21.62], [1.5, 10.03, 21.74], [5.7, 0.0, 22.97], [5.7, 5.77, 22.97], [2.85, 2.89, 22.97], [4.2, 10.03, 24.2], [1.62, 7.29, 24.32], [1.23, 1.48, 24.44], [4.32, 4.29, 24.57], [2.8, 5.77, 25.89], [2.76, 11.48, 25.86], [5.69, 8.64, 25.84], [1.39, 4.1, 27.13], [4.4, 1.49, 27.11], [4.13, 7.25, 27.37], [1.39, 10.08, 27.57], [0.03, 0.45, 28.88], [11.29, 5.61, 28.57], [3.01, 2.8, 28.91], [1.92, 0.85, 30.47], [4.12, 4.68, 30.26], [10.03, 10.2, 7.0], [7.24, 7.04, 7.05], [8.22, 6.18, 8.95], [8.92, 11.06, 9.04], [0.02, 8.53, 8.36], [7.06, 4.26, 9.92], [10.17, 1.53, 10.04], [9.88, 7.36, 10.19], [7.03, 9.95, 10.29], [0.01, 0.02, 11.58], [11.39, 5.77, 11.56], [8.54, 2.9, 11.56], [9.91, 10.03, 12.79], [7.33, 7.29, 12.91], [6.93, 1.52, 13.07], [10.06, 4.26, 13.19], [8.56, 5.77, 14.42], [8.56, 0.0, 14.42], [11.41, 8.66, 14.42], [7.05, 4.26, 15.64], [10.18, 1.52, 15.77], [9.79, 7.29, 15.92], [7.21, 10.03, 16.04], [11.41, 0.0, 17.27], [11.41, 5.77, 17.27], [8.56, 2.89, 17.27], [9.91, 10.03, 18.5], [7.33, 7.29, 18.62], [6.93, 1.52, 18.77], [10.06, 4.26, 18.89], [8.56, 5.77, 20.12], [8.56, 0.0, 20.12], [11.41, 8.66, 20.12], [7.05, 4.26, 21.35], [10.18, 1.52, 21.47], [9.79, 7.29, 21.62], [7.21, 10.03, 21.74], [11.41, 0.0, 22.97], [11.41, 5.77, 22.97], [8.56, 2.89, 22.97], [9.91, 10.03, 24.2], [7.33, 7.29, 24.32], [6.95, 1.48, 24.47], [10.1, 4.25, 24.57], [8.63, 5.84, 25.8], [8.53, 11.49, 25.86], [0.04, 8.71, 25.84], [7.22, 4.12, 26.71], [10.34, 1.48, 26.93], [9.83, 7.34, 27.3], [7.13, 10.06, 27.52], [5.4, 11.42, 28.59], [5.6, 5.25, 28.27], [8.91, 2.76, 28.62], [6.61, 2.07, 29.6], [9.27, 4.86, 29.92], [10.87, 7.71, 49.0], [0.25, 8.77, 48.28], [1.84, 8.85, 48.06], [11.03, 10.01, 47.48], [9.62, 10.53, 46.9], [1.9, 7.02, 46.26], [3.08, 9.31, 45.76], [8.51, 8.21, 45.13], [9.95, 7.7, 44.62], [0.82, 6.54, 43.91], [10.76, 7.0, 43.4], [0.74, 10.38, 42.88], [11.01, 8.07, 42.22], [0.5, 9.31, 41.7], [1.96, 8.84, 41.19], [11.08, 10.0, 40.49], [9.62, 10.47, 39.98], [1.88, 6.92, 39.46], [3.02, 9.23, 38.79], [8.48, 8.16, 38.27], [9.94, 7.69, 37.76], [0.82, 6.54, 37.06], [10.76, 7.0, 36.55], [0.82, 10.29, 36.14], [11.02, 8.05, 35.33], [0.59, 9.29, 34.91], [2.01, 8.82, 34.32], [11.25, 10.14, 33.76], [9.73, 10.34, 33.3], [1.95, 7.03, 32.41], [2.91, 9.47, 31.86], [9.32, 7.28, 32.63], [10.76, 6.89, 32.17], [1.74, 0.78, 49.0], [2.53, 1.84, 48.28], [4.12, 1.92, 48.06], [1.9, 3.09, 47.48], [0.49, 3.61, 46.9], [4.19, 0.09, 46.26], [5.36, 2.38, 45.76], [10.79, 1.28, 45.13], [0.83, 0.77, 44.62], [3.1, 11.15, 43.91], [1.64, 0.07, 43.4], [3.02, 3.45, 42.88], [1.88, 1.14, 42.22], [2.78, 2.38, 41.7], [4.24, 1.91, 41.19], [1.96, 3.07, 40.49], [0.5, 3.54, 39.98], [4.17, 11.54, 39.46], [5.3, 2.3, 38.79], [10.76, 1.23, 38.27], [0.82, 0.76, 37.76], [3.1, 11.15, 37.06], [1.64, 0.07, 36.55], [3.06, 3.46, 35.95], [1.79, 1.15, 35.37], [2.73, 2.35, 34.82], [4.13, 1.68, 34.35], [1.88, 3.02, 33.61], [0.47, 3.52, 33.0], [4.3, 0.08, 32.29], [5.59, 2.49, 32.41], [9.84, 1.43, 31.66], [10.07, 1.38, 30.07], [6.31, 10.02, 49.0], [7.1, 11.08, 48.28], [8.69, 11.16, 48.06], [6.46, 0.78, 47.48], [5.05, 1.3, 46.9], [8.75, 9.33, 46.26], [9.93, 0.07, 45.76], [3.94, 10.52, 45.13], [5.39, 10.01, 44.62], [7.66, 8.84, 43.91], [6.2, 9.31, 43.4], [7.59, 1.14, 42.88], [6.44, 10.38, 42.22], [7.34, 0.07, 41.7], [8.8, 11.15, 41.19], [6.52, 0.76, 40.49], [5.06, 1.23, 39.98], [8.73, 9.23, 39.46], [9.87, 11.54, 38.79], [3.92, 10.47, 38.27], [5.38, 10.0, 37.76], [7.66, 8.84, 37.06], [6.2, 9.31, 36.55], [7.61, 1.18, 35.95], [6.38, 10.41, 35.42], [7.36, 0.01, 34.88], [8.8, 10.96, 34.46], [6.5, 0.51, 33.62], [5.08, 1.14, 33.16], [9.16, 8.83, 33.0], [9.76, 11.41, 32.12], [3.57, 10.77, 31.11], [4.49, 10.43, 29.9], [4.02, 5.4, 49.0], [4.82, 6.46, 48.28], [6.4, 6.54, 48.06], [4.18, 7.7, 47.48], [2.77, 8.22, 46.9], [6.47, 4.71, 46.26], [7.65, 7.0, 45.76], [1.66, 5.9, 45.13], [3.11, 5.39, 44.62], [5.38, 4.23, 43.91], [3.92, 4.69, 43.4], [5.31, 8.07, 42.88], [4.16, 5.76, 42.22], [5.06, 7.0, 41.7], [6.52, 6.53, 41.19], [4.24, 7.69, 40.49], [2.78, 8.16, 39.98], [6.45, 4.61, 39.46], [7.59, 6.92, 38.79], [1.64, 5.85, 38.27], [3.1, 5.38, 37.76], [5.38, 4.23, 37.06], [3.92, 4.69, 36.55], [5.47, 8.03, 35.84], [4.11, 5.81, 35.37], [4.98, 6.99, 34.7], [6.22, 6.22, 33.94], [4.21, 7.77, 33.51], [2.76, 8.3, 32.98], [7.14, 4.39, 32.13], [7.89, 6.92, 31.89], [0.78, 6.28, 31.57], [0.9, 6.6, 30.03], [8.59, 3.09, 49.0], [9.38, 4.15, 48.28], [10.97, 4.23, 48.06], [8.75, 5.4, 47.48], [7.33, 5.91, 46.9], [11.03, 2.4, 46.26], [0.8, 4.69, 45.76], [6.23, 3.59, 45.13], [7.67, 3.08, 44.62], [9.94, 1.92, 43.91], [8.48, 2.38, 43.4], [9.87, 5.76, 42.88], [8.73, 3.45, 42.22], [9.62, 4.69, 41.7], [11.08, 4.22, 41.19], [8.8, 5.38, 40.49], [7.34, 5.85, 39.98], [11.01, 2.3, 39.46], [0.74, 4.61, 38.79], [6.2, 3.54, 38.27], [7.66, 3.07, 37.76], [9.94, 1.92, 37.06], [8.48, 2.38, 36.55], [9.9, 5.73, 36.06], [8.69, 3.52, 35.34], [9.63, 4.73, 34.85], [10.97, 4.22, 34.17], [8.84, 5.82, 33.73], [7.33, 5.76, 32.89], [11.04, 2.25, 32.44], [0.79, 4.69, 31.94], [7.03, 2.8, 31.72], [8.45, 2.14, 32.19]], "relaxed_positions_A": [[4.33, 10.2, 7.0], [1.54, 7.04, 7.05], [2.51, 6.18, 8.95], [3.22, 11.06, 9.04], [5.73, 8.53, 8.36], [1.35, 4.26, 9.92], [4.47, 1.53, 10.04], [4.18, 7.36, 10.19], [1.33, 9.95, 10.29], [5.71, 0.02, 11.58], [5.69, 5.77, 11.56], [2.84, 2.9, 11.56], [4.2, 10.03, 12.79], [1.62, 7.29, 12.91], [1.23, 1.52, 13.07], [4.35, 4.26, 13.19], [2.85, 5.77, 14.42], [2.85, 0.0, 14.42], [5.7, 8.66, 14.42], [1.35, 4.26, 15.64], [4.48, 1.52, 15.77], [4.08, 7.29, 15.92], [1.5, 10.03, 16.04], [5.7, 0.0, 17.27], [5.7, 5.77, 17.27], [2.85, 2.89, 17.27], [4.2, 10.03, 18.5], [1.62, 7.29, 18.62], [1.23, 1.52, 18.77], [4.35, 4.26, 18.89], [2.85, 5.77, 20.12], [2.85, 0.0, 20.12], [5.7, 8.66, 20.12], [1.35, 4.26, 21.35], [4.48, 1.52, 21.47], [4.08, 7.29, 21.62], [1.5, 10.03, 21.74], [5.7, 0.0, 22.97], [5.7, 5.77, 22.97], [2.85, 2.89, 22.97], [4.2, 10.03, 24.2], [1.62, 7.29, 24.32], [1.23, 1.5, 24.44], [4.32, 4.27, 24.6], [2.79, 5.76, 25.86], [2.75, 11.48, 25.84], [5.69, 8.63, 25.82], [1.45, 4.07, 27.16], [4.41, 1.46, 27.12], [4.07, 7.3, 27.37], [1.37, 10.1, 27.59], [0.02, 0.43, 28.83], [11.35, 5.63, 28.55], [3.01, 2.74, 28.93], [1.9, 0.84, 30.51], [4.08, 4.65, 30.26], [10.03, 10.2, 7.0], [7.24, 7.04, 7.05], [8.22, 6.18, 8.95], [8.92, 11.06, 9.04], [0.02, 8.53, 8.36], [7.06, 4.26, 9.92], [10.17, 1.53, 10.04], [9.88, 7.36, 10.19], [7.03, 9.95, 10.29], [0.01, 0.02, 11.58], [11.39, 5.77, 11.56], [8.54, 2.9, 11.56], [9.91, 10.03, 12.79], [7.33, 7.29, 12.91], [6.93, 1.52, 13.07], [10.06, 4.26, 13.19], [8.56, 5.77, 14.42], [8.56, 0.0, 14.42], [11.41, 8.66, 14.42], [7.05, 4.26, 15.64], [10.18, 1.52, 15.77], [9.79, 7.29, 15.92], [7.21, 10.03, 16.04], [11.41, 0.0, 17.27], [11.41, 5.77, 17.27], [8.56, 2.89, 17.27], [9.91, 10.03, 18.5], [7.33, 7.29, 18.62], [6.93, 1.52, 18.77], [10.06, 4.26, 18.89], [8.56, 5.77, 20.12], [8.56, 0.0, 20.12], [11.41, 8.66, 20.12], [7.05, 4.26, 21.35], [10.18, 1.52, 21.47], [9.79, 7.29, 21.62], [7.21, 10.03, 21.74], [11.41, 0.0, 22.97], [11.41, 5.77, 22.97], [8.56, 2.89, 22.97], [9.91, 10.03, 24.2], [7.33, 7.29, 24.32], [6.93, 1.5, 24.48], [10.08, 4.27, 24.58], [8.62, 5.85, 25.8], [8.52, 11.49, 25.83], [0.03, 8.71, 25.84], [7.21, 4.2, 26.83], [10.3, 1.5, 26.9], [9.83, 7.34, 27.31], [7.17, 10.0, 27.52], [5.41, 11.33, 28.55], [5.46, 5.3, 28.26], [8.87, 2.76, 28.6], [6.63, 2.0, 29.61], [9.51, 4.71, 30.04], [10.9, 7.68, 48.98], [0.29, 8.75, 48.26], [1.88, 8.82, 48.04], [11.06, 9.99, 47.46], [9.65, 10.51, 46.87], [1.94, 6.99, 46.23], [3.12, 9.29, 45.73], [8.54, 8.18, 45.11], [9.99, 7.68, 44.59], [0.85, 6.51, 43.89], [10.8, 6.98, 43.38], [0.78, 10.35, 42.86], [11.04, 8.05, 42.19], [0.53, 9.29, 41.67], [1.99, 8.82, 41.16], [11.12, 9.97, 40.46], [9.66, 10.44, 39.95], [1.92, 6.89, 39.43], [3.06, 9.2, 38.76], [8.52, 8.13, 38.24], [9.98, 7.66, 37.73], [0.85, 6.51, 37.03], [10.8, 6.98, 36.52], [0.84, 10.27, 36.14], [11.06, 8.03, 35.32], [0.62, 9.28, 34.89], [2.04, 8.82, 34.32], [11.27, 10.13, 33.75], [9.75, 10.35, 33.29], [1.97, 7.04, 32.43], [2.93, 9.49, 31.88], [9.34, 7.29, 32.57], [10.8, 6.88, 32.19], [1.78, 0.75, 48.98], [2.57, 1.82, 48.26], [4.16, 1.9, 48.04], [1.94, 3.06, 47.46], [0.53, 3.58, 46.87], [4.22, 0.07, 46.23], [5.4, 2.36, 45.73], [10.83, 1.25, 45.11], [0.86, 0.75, 44.59], [3.13, 11.13, 43.89], [1.67, 0.05, 43.38], [3.06, 3.43, 42.86], [1.92, 1.12, 42.19], [2.81, 2.36, 41.67], [4.27, 1.89, 41.16], [1.99, 3.04, 40.46], [0.53, 3.51, 39.95], [4.2, 11.51, 39.43], [5.34, 2.27, 38.76], [10.8, 1.2, 38.24], [0.85, 0.73, 37.73], [3.13, 11.13, 37.03], [1.67, 0.05, 36.52], [3.09, 3.43, 35.94], [1.82, 1.13, 35.35], [2.75, 2.33, 34.78], [4.15, 1.68, 34.32], [1.89, 3.01, 33.61], [0.48, 3.51, 32.96], [4.34, 0.08, 32.26], [5.64, 2.46, 32.38], [9.86, 1.43, 31.61], [10.08, 1.35, 30.03], [6.34, 9.99, 48.98], [7.13, 11.06, 48.26], [8.72, 11.13, 48.04], [6.5, 0.75, 47.46], [5.09, 1.27, 46.87], [8.79, 9.3, 46.23], [9.96, 0.05, 45.73], [3.98, 10.49, 45.11], [5.43, 9.98, 44.59], [7.7, 8.82, 43.89], [6.24, 9.29, 43.38], [7.62, 1.12, 42.86], [6.48, 10.36, 42.19], [7.38, 0.05, 41.67], [8.84, 11.13, 41.16], [6.56, 0.74, 40.46], [5.1, 1.2, 39.95], [8.76, 9.2, 39.43], [9.9, 11.51, 38.76], [3.95, 10.44, 38.24], [5.41, 9.97, 37.73], [7.7, 8.82, 37.03], [6.24, 9.29, 36.52], [7.64, 1.15, 35.95], [6.42, 10.4, 35.42], [7.38, -0.01, 34.85], [8.82, 10.92, 34.47], [6.53, 0.53, 33.62], [5.12, 1.15, 33.14], [9.19, 8.83, 32.97], [9.77, 11.41, 32.1], [3.57, 10.78, 31.1], [4.48, 10.4, 29.88], [4.06, 5.37, 48.98], [4.85, 6.44, 48.26], [6.44, 6.51, 48.04], [4.22, 7.68, 47.46], [2.81, 8.2, 46.87], [6.5, 4.69, 46.23], [7.68, 6.98, 45.73], [1.7, 5.87, 45.11], [3.14, 5.37, 44.59], [5.42, 4.2, 43.89], [3.96, 4.67, 43.38], [5.34, 8.04, 42.86], [4.2, 5.74, 42.19], [5.1, 6.98, 41.67], [6.56, 6.51, 41.16], [4.27, 7.66, 40.46], [2.81, 8.13, 39.95], [6.48, 4.58, 39.43], [7.62, 6.89, 38.76], [1.67, 5.82, 38.24], [3.13, 5.35, 37.73], [5.42, 4.2, 37.03], [3.96, 4.67, 36.52], [5.51, 7.99, 35.84], [4.16, 5.79, 35.36], [5.02, 6.97, 34.67], [6.28, 6.23, 33.92], [4.24, 7.77, 33.52], [2.8, 8.3, 32.97], [7.15, 4.38, 32.1], [7.92, 6.92, 31.88], [0.83, 6.28, 31.56], [0.94, 6.63, 30.03], [8.62, 3.06, 48.98], [9.42, 4.13, 48.26], [11.0, 4.2, 48.04], [8.78, 5.37, 47.46], [7.37, 5.89, 46.87], [11.07, 2.38, 46.23], [0.84, 4.67, 45.73], [6.26, 3.56, 45.11], [7.71, 3.06, 44.59], [9.98, 1.89, 43.89], [8.52, 2.36, 43.38], [9.91, 5.74, 42.86], [8.76, 3.43, 42.19], [9.66, 4.67, 41.67], [11.12, 4.2, 41.16], [8.84, 5.35, 40.46], [7.38, 5.82, 39.95], [11.05, 2.27, 39.43], [0.78, 4.58, 38.76], [6.24, 3.51, 38.24], [7.7, 3.04, 37.73], [9.98, 1.89, 37.03], [8.52, 2.36, 36.52], [9.95, 5.7, 36.04], [8.71, 3.5, 35.34], [9.65, 4.71, 34.82], [10.99, 4.2, 34.15], [8.86, 5.78, 33.73], [7.36, 5.74, 32.86], [11.04, 2.25, 32.4], [0.86, 4.69, 31.93], [7.05, 2.8, 31.65], [8.46, 2.14, 32.14]], "largest_force_eV_per_A": 0.039}, "notes_on_the_results": {"warnings": ["ZnIn₂Se₄'s bare levels, and so the dipole, are those of its partly filled plane, and may be far from a real surface's. So may the line-up, where the crystals hardly bond.", "The joined cell has rearranged, moving an atom of O in SiO₂ by 2.7 Å, and another search could end elsewhere.", "Alone, the slab of SiO₂ has rearranged, moving an atom of O by 2.7 Å. Its bare levels are that slab's, and the work is measured against it."]}, "run_times": ["structure search with the learned potential PET-MAD and D3 (277 atoms): 1,039 s on 16 vCPUs (AMD EPYC).", "r²SCAN+rVV10 potentials and edges of a bulk crystal in our DFT code, 2 runs (6 to 7 atoms): 6 s each on 16 vCPUs (AMD EPYC).", "HSE06 band edges of a bulk crystal in our DFT code, 2 runs (6 to 7 atoms): 8 to 12 s each on 16 vCPUs (AMD EPYC).", "r²SCAN+rVV10 relaxation of a slab in our DFT code, 3 runs (112 to 277 atoms): 145 to 1,986 s each on 16 vCPUs (AMD EPYC, Intel Xeon).", "r²SCAN+rVV10 single point of a slab in our DFT code, 3 runs (112 to 277 atoms): 74 to 546 s each on 16 vCPUs (Intel Xeon)."]}